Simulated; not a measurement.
{"series": "Slip in bcc Mo", "what_changes": "the fault or slip", "about": "These values are gathered from the members' own records, and the series may have further members that aren't given here. A pair of members is compared in the methods that have both. The methods disagree on it if two put it in opposite orders, each by more than any stated margin, and it's otherwise too close to tell if one is within that margin. Signs are counted likewise. A percentage is null where the mean size is within the margin. Agreement between methods doesn't show that they're right.", "quantities": [{"quantity": "the highest energy on the straight path, in mJ/m²", "methods_and_checks": ["r²SCAN relaxed a member in our DFT code, with plane waves and PAW, and any other functional is a single point on that structure, scaled to its own volume but for HSE06 and TASK. The energy of slip hasn't been checked against measurements."], "members": [{"member": "slip by 1/2[1 -1 1] on (1 1 0)", "r2SCAN": 1555.0, "PBEsol": 1489.0, "RPBE": 1373.0, "LDA": 1493.0}, {"member": "slip by 1/2[1 1 -1] on (1 1 2)", "r2SCAN": 1591.0, "PBEsol": 1525.0, "RPBE": 1405.0, "LDA": 1526.0}, {"member": "slip by [0 0 1] on (1 0 0)", "r2SCAN": 2989.0, "PBEsol": 2961.0, "RPBE": 2696.0, "LDA": 2956.0}, {"member": "slip by [0 0 1] on (1 1 0)", "r2SCAN": 2667.0, "PBEsol": 2617.0, "RPBE": 2416.0, "LDA": 2610.0, "r2SCAN in VASP": 2649.0}], "agreement": {"margin": 5.0, "all methods": {"on_each_member's_sign": {"agree": 4, "disagree": 0}, "on_each_pair's_order": {"agree": 6, "disagree": 0}}, "PBEsol against r2SCAN": {"on_each_member's_sign": {"agree": 4, "disagree": 0}, "on_each_pair's_order": {"agree": 6, "disagree": 0}, "mean_difference": -52.5, "mean_absolute_difference_as_percent_of_the_mean_size": 2.4, "mean_absolute_difference_in_changes_between_members_as_percent_of_their_mean_size": 2.4}, "RPBE against r2SCAN": {"on_each_member's_sign": {"agree": 4, "disagree": 0}, "on_each_pair's_order": {"agree": 6, "disagree": 0}, "mean_difference": -228.0, "mean_absolute_difference_as_percent_of_the_mean_size": 10.4, "mean_absolute_difference_in_changes_between_members_as_percent_of_their_mean_size": 7.4}, "LDA against r2SCAN": {"on_each_member's_sign": {"agree": 4, "disagree": 0}, "on_each_pair's_order": {"agree": 6, "disagree": 0}, "mean_difference": -54.2, "mean_absolute_difference_as_percent_of_the_mean_size": 2.5, "mean_absolute_difference_in_changes_between_members_as_percent_of_their_mean_size": 1.9}}}]}